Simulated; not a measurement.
{"series": "Adsorption of Hf(OEt)4 on metals with adsorbed O", "what_changes": "the metal, with its usual cover of O", "about": "These values are gathered from the members' own records, and the series may have further members that aren't given here. A pair of members is compared in the methods that have both. The methods disagree on it if two put it in opposite orders, each by more than any stated margin, and it's otherwise too close to tell if one is within that margin. Signs are counted likewise. A percentage is null where the mean size is within the margin. Agreement between methods doesn't show that they're right.", "quantities": [{"quantity": "adsorption energy, in eV", "methods_and_checks": ["Plane-wave PAW DFT, with one adsorbate in a periodic slab's cell. A learned potential proposed the poses, r²SCAN+rVV10 relaxed the best, and the other functionals took its lowest structure, which they relaxed again on metals and left as it was elsewhere, so another form may be lower in them. Each value is for the lowest structure found in which the adsorbate stays whole, counted from the clean slab and the free adsorbate, and is negative for binding. A member that reacted in every start, or in effect in its lowest structure, is missing. Reactions weren't searched for and no barrier was calculated, so a member with no remark on a lower product may be only metastable too. Members can also differ in their cell, as each one's coverage shows, and unlike surfaces in their slab's thickness and in how fully they're ended."], "members": [{"member": "Mo(110), with half a layer of O in threefold hollows (2×1)", "note": "0.6 per nm²; Hf bonded to the surface's O at 2.21 Å; counted from the monomer, though its vapour can be largely dimers; its class is unchecked against measurements", "r²SCAN+rVV10": -3.18, "rev-vdW-DF2": -2.68, "vdW-DF2": -2.35}, {"member": "Ru(0001), with a quarter layer of O in hcp hollows (2×2)", "note": "0.6 per nm²; Hf bonded to the surface's Ru at 2.79 Å; counted from the monomer, though its vapour can be largely dimers; its class is unchecked against measurements", "r²SCAN+rVV10": -3.24, "rev-vdW-DF2": -2.65, "vdW-DF2": -2.01}, {"member": "W(110), with half a layer of O in threefold hollows (2×1)", "note": "0.6 per nm²; Hf bonded to the surface's O at 2.16 Å; counted from the monomer, though its vapour can be largely dimers; its class is unchecked against measurements", "r²SCAN+rVV10": -2.9, "rev-vdW-DF2": -2.4, "vdW-DF2": -1.87}], "agreement": {"margin": 0.05, "all methods": {"on_each_member's_sign": {"agree": 3, "disagree": 0}, "on_each_pair's_order": {"agree": 2, "disagree": 1}}, "rev-vdW-DF2 against r²SCAN+rVV10": {"on_each_member's_sign": {"agree": 3, "disagree": 0}, "on_each_pair's_order": {"agree": 2, "disagree": 0, "too_close_to_tell": 1}, "mean_difference": 0.53, "mean_absolute_difference_as_percent_of_the_mean_size": 17.1, "mean_absolute_difference_in_changes_between_members_as_percent_of_their_mean_size": 26.5}, "vdW-DF2 against r²SCAN+rVV10": {"on_each_member's_sign": {"agree": 3, "disagree": 0}, "on_each_pair's_order": {"agree": 2, "disagree": 1}, "mean_difference": 1.03, "mean_absolute_difference_as_percent_of_the_mean_size": 33.2, "mean_absolute_difference_in_changes_between_members_as_percent_of_their_mean_size": 117.6}}}]}